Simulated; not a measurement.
{"formula": "CaV2Ru3", "space_group": "P4/mmm", "property": "Bader charges", "method": {"name": "r²SCAN, with Bader's analysis of the density", "program": "our DFT code", "known_error": "In our tests on over 100 crystals, our DFT code's and VASP's mean charges of an element differed by 0.01 e in the median, and by about 0.3 e at most, in perchlorates, where our DFT code's match a calculation with all the electrons."}, "notes": ["Sites are numbered by element in the order of the structure's list, and are given only where an element's atoms differ by 0.05 e or more.", "A Bader charge is not an oxidation state: in a salt it's usually smaller, and in an alloy it also counts how the atoms share the space.", "Our own script averages the atoms' charges, and gives any maximum of the density on a bond between two like atoms of a non-metal or metalloid to those atoms.", "Electrons between the atoms, as in an electride, count as an atom's unless the density has a maximum there."], "structure": {"cell": {"a": 3.023, "c": 10.121}, "sites": [["Ca", "1a", 0, 0, 0], ["V", "2g", 0, 0, 0.3452], ["Ru", "1d", 0.5, 0.5, 0.5], ["Ru", "2h", 0.5, 0.5, 0.2189]], "relaxed_in": "r²SCAN", "starting_structure": "a guess, made by putting other elements into a known structure and scaling its cell"}, "values": {"mean_charges_e": {"Ca": 1.19, "V": 1.16, "Ru": -1.17}, "charges_of_unlike_sites_e": {"Ru1": -0.98, "Ru2": -1.26}, "mean_basin_volumes_Å3": {"Ca": 12.8, "V": 9.3, "Ru": 20.4}}, "ground_state": {"method": "r²SCAN", "program": "our DFT code", "energy_above_hull_meV_per_atom": 71, "magnetic_order": "none"}, "run_times": {"this_property": ["Our DFT code, r²SCAN single point with Bader charges (6 atoms, 972 k-points): 22 s on 4 vCPUs (AMD EPYC)."]}}